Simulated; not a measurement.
{"formula": "Zr2TiIr3", "space_group": "Immm", "property": "plasma frequency and Fermi velocity", "method": {"name": "r²SCAN", "program": "The DFT code and BoltzTraP2 26.3.1", "known_error": "In our tests on 28 metals, its plasma frequencies missed the measured ones by 13% in the median and were mostly too high, most of all in the magnets Fe and FeSn, at 1.7 and 2.6 times the measured."}, "notes": ["BoltzTraP2 interpolated the bands from 346 irreducible k-points. The sums over the Fermi surface are at 300 K, without spin–orbit coupling. The plasma frequency is Drude's, unscreened. All electrons are taken to have one mean free path λ, which isn't calculated. Correlations that make electrons heavier are left out."], "values": {"plasma_frequency_eV": 3.79, "rms_fermi_velocity_1e5_m_per_s": 5.53, "resistivity_times_mean_free_path_1e-16_ohm_m2": 19.5, "lowest_plasma_frequency_eV": 2.55, "highest_plasma_frequency_eV": 4.45, "resistivity_times_mean_free_path_along_best_axis_1e-16_ohm_m2": 14.7, "resistivity_times_mean_free_path_along_worst_axis_1e-16_ohm_m2": 44.7}, "structure": {"cell": {"a": 3.154, "b": 4.398, "c": 14.852}, "sites": [["Zr", "4i", 0, 0, 0.3267], ["Ti", "2b", 0, 0.5, 0.5], ["Ir", "2d", 0.5, 0, 0.5], ["Ir", "4i", 0, 0, 0.1388]], "relaxed_in": "r²SCAN", "starting_structure": "a guess, made by putting other elements into another crystal's structure, and relaxing or resizing it with learned potentials"}, "ground_state": {"method": "r²SCAN", "program": "dft", "energy_above_hull_meV_per_atom": 0, "magnetic_order": "none"}, "notes_on_the_results": {"notes": ["The plasma frequency is 4.45 eV along b, 4.10 along a and 2.55 along c, with a root mean square of 3.79. On their own k-mesh, these sums have 0.31 states per eV and atom at the Fermi level.", "The resistivity times λ is 14.7 × 10⁻¹⁶ Ω m² along b, 15.8 along a and 44.7 along c, with a harmonic mean of 19.5."]}, "run_times": {"this_property": ["r²SCAN single point with band energies (6 atoms, 405 k-points, bands at 142 k-points): 15 s on 4 vCPUs (AMD EPYC).", "r²SCAN single point with band energies, 2 runs (6 atoms, 405 k-points): 9 s (bands at 346 k-points) and 11 s (bands at 320 k-points) on 16 vCPUs (AMD EPYC).", "BoltzTraP2, band interpolation and Boltzmann transport, 2 runs (6 atoms, 6 bands): 5 s (142 irreducible k-points) and 6 s (346 irreducible k-points) on 4 vCPUs (AMD EPYC).", "Together these used 7.1 vCPU-minutes."]}}